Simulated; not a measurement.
{"film": "amorphous In–Ga–Zn oxide (In:Ga:Zn = 1:3:2)", "defect": "one F in place of an O", "series": "F atoms in place of O in amorphous In–Ga–Zn oxide (In:Ga:Zn = 1:3:2), from site to site", "method": "Plane-wave PAW DFT in our DFT code, at the one k-point (¼, ¼, ¼) and at the film's own fixed lattice. r²SCAN found the structures, with the middle of a smooth cutoff at 330 eV in the searches and then at 540 eV. HSE06, DD-PBE0 and HISS are single points at those structures, at 510 eV. DD-PBE0 has 1/ε∞ = 0.294 of exact exchange, by the film's calculated ε∞, and HISS is a double range-separated hybrid. An even number of electrons was relaxed without spin, and then tested for a lower magnetic state in r²SCAN, but not in the hybrids. \"HSE06, relaxed\" is no single point, but has each structure converged again in HSE06. At each charge DFT relaxed starting structures about the site. Where a first round of those gave a form of the wanted sort, with an even number of electrons, a learned potential proposed more. The lowest form of that sort was taken, which needn't be the lowest in the cell. Where hops were searched, it then settled, step by step, into any lower minimum that it reaches with its charge kept, either over less than 0.2 eV or, if that minimum is no hop away, by a way no higher than its lowest hop. The film wasn't annealed about it. At +1 it's the ion F⁻ at the chosen O's site, or within 2.5 Å of it. At −1, r²SCAN searched for a form that traps two further electrons on metals, of which one lies within 4.2 Å of that site or of the ion. Where there is none, or the level (+1/−1) lies over the conduction edge, it's a shallow donor as far as this search shows, and any such trap is at most metastable. Its starts had the ion at or beside its site, so that form and level are for an ion that has had no time to diffuse away. Parting into a neutral vacancy and a distant ion is often lower, and is estimated apart, where both were calculated. That adds the vacancy's formation energy to that of the added ion that is its cell's lowest in r²SCAN, with no interaction or barrier. Charge 0 wasn't searched, since all three traps of one electron that we tested gave it to the band in a larger cell. A hop moves the defect by over 1.5 Å, or changes which anions are bonded to each other. It keeps its charge all the way, and in r²SCAN has a barrier back of at least 0.15 eV. Ways on which the charge leaves for a band weren't aimed at, and don't count. A move of under 2.5 Å counts only if the ion both loses a metal and gains one. Changing places with an O was hardly searched. A hop may only cross the void that it's in, and leaving that can take several times as much, so the lowest doesn't show how mobile it is. Its hops were aimed at places between the film's atoms. Most leave its own site vacant, though an O may move in. Those by way of a second vacancy, which may be far lower, weren't searched. A hop's barrier is r²SCAN's highest saddle over the start, with no zero-point energy or correction for images. Where it has several, those within 0.1 eV of that one were tested too, and some lower ones, as where its prefactor is large. Its rate adds the waiting time over any of them that lengthens the wait by a quarter or more in some method. An untested one may still be the slowest. A rate is along that one way, and counts no time in any minimum but the start. A hop's end may fall further. A single hop may be undone, so these aren't the activation energies of diffusion. Climbing-image nudged elastic bands (NEBs) ran towards the likeliest neighbouring minima. A saddle was sought at each hump, and any that converged was relaxed down both sides, until saddles, or NEBs with no hump, joined the two ends, or a few rounds had run. The lowest hops found are given, with each sort of end in turn. Rates are from harmonic transition-state theory with quantum modes and no thermal expansion, times Skodje and Truhlar's tunnelling factor for a parabolic barrier. A prefactor is one saddle's rate divided by exp(−barrier/kT), so it includes the zero-point energy, which the barrier leaves out. Every method's rate has r²SCAN's prefactor, in which any other mode within 15 cm⁻¹ of zero counts as 15. The modes are the whole cell's, at the lower cutoff. Structures and charges are r²SCAN's. A way that was still unjoined after a few rounds of NEBs was dropped, unless those put it under every joined hop, in which case more were run. In, Ga and Zn count as bonded to O, F or N within 2.65, 2.35 and 2.5 Å, and to Cl within 0.35 more. Two anions are bonded within 2.1 Å, or 2.3 with Cl. A metal's count of O leaves out an added O₂. Its bond to O is broken or made if it passes that length by 0.15 Å on both sides.", "film's_making": "The film is modelled by 8 cubic, periodic and stoichiometric cells of 168 atoms, with no surface and no hydrogen of their own. A learned potential cooled each from a melt, at 10 K/ps from 1,900 to 700 K, at no pressure. r²SCAN relaxed the cells to zero pressure, though a cube keeps a shear stress of about 1 GPa, and aged them: it put a vacancy (neutral, and +2) or a proton at each O, or a hydride beside each metal atom, relaxed, undid that and relaxed again, and kept any form that was over 0.04 eV lower with no O–O or metal–metal bond. A wider search can still find lower ones. A sputtered or ALD film isn't made so, and its structure may differ.", "known_errors": "At 14 sites of seven such defects in two compositions, r²SCAN's search was repeated with about twice the starts and paths. Two, of F and Cl in an O's place, found lower starts and hadn't ended. Of the others' 14 lowest barriers, eight stayed within 0.05 eV, and six fell, by 3 to 23%, so a lower hop is often missed. Converged again in cells four times as large, in r²SCAN at the lower cutoff, 13 barriers moved by 0.06 eV (root mean square; 4% of their mean), and one of them by about 20%. Another, which moves 26 atoms, didn't converge there. At the same structures, 94 r²SCAN barriers, none of them O₂'s, differed in VASP by 0.05 eV (root mean square; 4% of their mean), and the oxide ion's by 9%. Against the RPA at the same structures, 131 barriers of F, Cl, N₂ and the oxide ion differed by 8% in r²SCAN, 4% in HSE06, 5% in DD-PBE0 and 14% in HISS (root mean squares, over their mean of 1.3 eV). These defects' prefactors weren't tested, and nor was the harmonic approximation.", "lab_check": "We know of no measured barrier or rate that is surely this defect's, so these values are unchecked.", "cell": {"atoms": "In12 Ga36 Zn24 O96", "side_Å": 12.84, "film's_density_g/cm³": 5.48}, "site": "cell 8, site 142 (Ga3), an O that was chosen at random, apart from its cell's others", "charges": [{"charge": "+1", "start": {"it_is": "a fluoride ion", "its_anions": [{"atom": "F", "its_metals_(and_how_many_O_each_has)": "Ga at 1.87 Å (3 O), Ga at 1.90 Å (3 O)", "Bader_charge_e": -0.77}]}, "search": "54 relaxations at neighbouring places, 55 NEBs and 53 saddles, some of which may be the same", "hops": [{"hop": "F moves to another place", "its_move_Å": 2.9, "its_metals": {"kept": "none", "lost": "Ga2", "gained": "InGa"}, "from_its_site_at_the_start_and_the_end_Å": [0.2, 3.0], "an_O_ends_within_1_Å_of_where_it_was": false, "saddles_on_the_way": 5, "film's_change": {"furthest_move": "F by 2.90 Å", "move_over_0.5_Å": "1 F, 6 Ga, 19 O, 3 Zn and 2 In", "bonds_broken": "5 In–O, 5 Ga–O and 6 Zn–O", "bonds_made": "3 In–O, 9 Ga–O and 5 Zn–O"}, "saddle": {"its_unstable_mode_moves_most": "O", "its_anions": [{"atom": "F", "its_metals_(and_how_many_O_each_has)": "Ga at 2.11 Å (4 O), In at 2.24 Å (5 O), Ga at 2.26 Å (3 O)", "Bader_charge_e": -0.81}], "moving_O's_metals": "Ga at 1.77 Å (3 O), Ga at 1.86 Å (4 O)", "imaginary_wavenumber_cm⁻¹": 67}, "end": {"it_is": "a fluoride ion", "its_anions": [{"atom": "F", "its_metals_(and_how_many_O_each_has)": "Ga at 1.91 Å (3 O), In at 2.31 Å (5 O)", "Bader_charge_e": -0.81}]}, "end_over_the_start_eV": {"r²SCAN": -0.3, "HSE06": -0.23, "DD-PBE0": -0.22, "HISS": -0.23, "HSE06, relaxed": -0.23}, "barrier's_range_across_methods": {"eV": 0.47, "percent_of_their_mean": 42}, "zero-point_change_eV": -0.09, "other_saddles_that_slow_it": [{"over_r²SCAN's_highest_eV": {"r²SCAN": -0.28, "HSE06": -0.37, "DD-PBE0": -0.4, "HISS": -0.52}, "imaginary_wavenumber_cm⁻¹": 96, "zero-point_change_eV": -0.05, "prefactor_THz": {"100 °C": 42.0, "250 °C": 37.0, "400 °C": 35.0}}], "rates": {"100 °C": {"prefactor_THz": 2300.0, "log10_of_the_rate_per_second": {"r²SCAN": 3.4, "HSE06": 0.6, "DD-PBE0": -0.3, "HISS": -3.0, "HSE06, relaxed": 0.6}, "range_in_decades": 6.4}, "250 °C": {"prefactor_THz": 1700.0, "log10_of_the_rate_per_second": {"r²SCAN": 6.6, "HSE06": 4.7, "DD-PBE0": 4.0, "HISS": 2.1, "HSE06, relaxed": 4.7}, "range_in_decades": 4.5}, "400 °C": {"prefactor_THz": 1500.0, "log10_of_the_rate_per_second": {"r²SCAN": 8.4, "HSE06": 7.0, "DD-PBE0": 6.5, "HISS": 5.0, "HSE06, relaxed": 7.0}, "range_in_decades": 3.4}}, "notes": ["Its prefactor is unusually large, as the modes are much softer at the saddle. The harmonic rate may be too high.", "Its rates count the other saddle given too, while the barrier and the prefactor beside them are those of r²SCAN's highest alone. A height over it is from single points at both saddles, as the search left them, with spin tested only at a narrow gap. Relaxed HSE06 takes HSE06's.", "Much of the cell rearranges on the way, so its barrier and prefactor may depend strongly on the cell's size."]}], "barriers_of_the_other_hops_that_were_found,_in_r²SCAN_at_the_lower_cutoff_eV": [1.38, 1.99, 2.95, 3.08, 3.12, 3.4], "notes": ["While its hops were searched, it settled 0.26 eV under the first search's lowest form, in r²SCAN, and they start from there.", "r²SCAN's search also met a minimum 1.41 eV under the start, with the defect 3.0 Å away and 14 of the atoms moved by over 0.5 Å. That may be a gain of the film's own."]}], "note_on_the_runs": "A run of rough relaxations has up to four, with the time of all and the steps of the longest.", "run_times": ["rough r²SCAN relaxations of a search, in our DFT code, 15 runs (168 atoms): 468 to 1,326 s each on 4 vCPUs (AMD EPYC, Intel Xeon).", "rough r²SCAN bands, with their saddles and descents, in our DFT code, 55 runs (168 atoms): 214 to 8,082 s each on 4 vCPUs (AMD EPYC, Intel Xeon).", "r²SCAN saddle search and single point, in our DFT code (168 atoms): 367 s on 8 vCPUs (Intel Xeon).", "single points in HSE06, DD-PBE0, HISS, with the search for lower states, in our DFT code, 2 runs (168 atoms): 44 to 54 s each on one H100.", "HSE06 saddle search and single point, in our DFT code (168 atoms): 31 s on one H100.", "r²SCAN relaxation and single point, in our DFT code (168 atoms): 362 s on 8 vCPUs (Intel Xeon).", "HSE06 relaxation and single point, in our DFT code (168 atoms): 25 s on one H100.", "the whole cell's rough r²SCAN force constants, by finite differences, in our DFT code, 3 runs (168 atoms): 208 to 222 s each on one H100.", "single points in r²SCAN, HSE06, DD-PBE0, HISS, with the search for lower states, in our DFT code, 2 runs (168 atoms): 41 to 57 s each on one H100."]}